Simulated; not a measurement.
{"series": "Defects on a site of Si in orthorhombic Si2N2O, at the charge -1", "what_changes": "the guest", "about": "These values are gathered from the members' own records, and the series may have further members that aren't given here. A pair of members is compared in the methods that have both. The methods disagree on it if two put it in opposite orders, each by more than any stated margin, and it's otherwise too close to tell if one is within that margin. Signs are counted likewise. A percentage is null where the mean size is within the margin. Agreement between methods doesn't show that they're right.", "quantities": [{"quantity": "the relaxation volume with the Fermi level tied to the valence band's edge, in Å³", "methods_and_checks": ["Plane-wave PAW DFT, from supercells' stresses, with each method on its own lattice. Against measurements, and as a share of their mean size, HSE06 missed the volumes of 12 dopants in Si, Ge, GaAs and diamond by 20% on average, the pressure shifts of 16 levels in Si, Ge, GaAs and InP by 19%, and the traceless dipoles of 6 defects in Si and diamond by 26%, with every clear sign right. Most of those levels' shifts are largely the band's own. No other host was checked, and so no oxide or nitride."], "members": [{"member": "Al on a site of Si", "HSE06": 8.4, "DD-r²SCAN": 8.6, "r²SCAN": 9.1, "HSEsol": 8.7}, {"member": "B on a site of Si", "HSE06": -7.0, "DD-r²SCAN": -6.5, "r²SCAN": -6.2}, {"member": "Bi on a site of Si", "note": "The search had doubts of its own about this state, such as a rearranged host or a poor fit to a point charge.", "HSE06": 18.1, "DD-r²SCAN": 18.2, "r²SCAN": 19.6}, {"member": "Co on a site of Si", "HSE06": 10.0, "DD-r²SCAN": 10.1, "r²SCAN": 10.5}, {"member": "Cr on a site of Si", "HSE06": 10.7, "DD-r²SCAN": 10.9, "r²SCAN": 11.2}, {"member": "Cu on a site of Si", "HSE06": 8.0, "DD-r²SCAN": 8.1, "r²SCAN": 8.5}, {"member": "Fe on a site of Si", "HSE06": 11.4, "DD-r²SCAN": 11.5, "r²SCAN": 11.8}, {"member": "Mn on a site of Si", "HSE06": 10.1, "DD-r²SCAN": 10.3, "r²SCAN": 10.6}, {"member": "Ni on a site of Si", "HSE06": 9.0, "DD-r²SCAN": 9.1, "r²SCAN": 9.5}, {"member": "P on a site of Si", "HSE06": 6.5, "DD-r²SCAN": 6.8, "r²SCAN": 8.2}, {"member": "Sb on a site of Si", "HSE06": 15.1, "DD-r²SCAN": 15.2, "r²SCAN": 16.8}, {"member": "Sc on a site of Si", "HSE06": 14.8, "DD-r²SCAN": 14.9, "r²SCAN": 15.5}, {"member": "Ti on a site of Si", "HSE06": 13.2, "DD-r²SCAN": 13.2, "r²SCAN": 13.7}, {"member": "Zn on a site of Si", "HSE06": 11.5, "DD-r²SCAN": 11.6, "HSEsol": 11.1}, {"member": "vanadium on a site of Si", "HSE06": 12.1, "DD-r²SCAN": 12.2, "r²SCAN": 12.6}], "agreement": {"margin": 0.7, "all methods": {"on_each_member's_sign": {"agree": 15, "disagree": 0}, "on_each_pair's_order": {"agree": 93, "disagree": 0, "too_close_to_tell": 12}}, "DD-r²SCAN against HSE06": {"on_each_member's_sign": {"agree": 15, "disagree": 0}, "on_each_pair's_order": {"agree": 94, "disagree": 0, "too_close_to_tell": 11}, "mean_difference": 0.153, "mean_absolute_difference_as_percent_of_the_mean_size": 1.4, "mean_absolute_difference_in_changes_between_members_as_percent_of_their_mean_size": 2.0}, "r²SCAN against HSE06": {"on_each_member's_sign": {"agree": 14, "disagree": 0}, "on_each_pair's_order": {"agree": 82, "disagree": 0, "too_close_to_tell": 9}, "mean_difference": 0.786, "mean_absolute_difference_as_percent_of_the_mean_size": 7.1, "mean_absolute_difference_in_changes_between_members_as_percent_of_their_mean_size": 8.0}, "HSEsol against HSE06": {"on_each_member's_sign": {"agree": 2, "disagree": 0}, "on_each_pair's_order": {"agree": 1, "disagree": 0}, "mean_difference": -0.05, "mean_absolute_difference_as_percent_of_the_mean_size": 3.5, "mean_absolute_difference_in_changes_between_members_as_percent_of_their_mean_size": 22.6}}}]}